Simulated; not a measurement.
{"reaction": "HfCpCl3 + SiH3OH → Hf(OSiH3)CpCl2 + HCl", "site": "SiH3OH stands for a lone silanol, in its smallest model. The surface is silica.", "what": "Exchange. It breaks Hf–Cl and H–O, and makes Hf–O and H–Cl.", "abbreviations": {"Cp": "cyclopentadienyl, C5H5"}, "about": "In area-selective deposition, unwanted growth often starts at a few sites or flaws of the surface that should stay bare. This is one first reaction at such a site, of a precursor, a fragment of one, an inhibitor, a co-reactant or a by-product. The second reactant is a small molecule that stands for one site of a surface, and its other groups only cap the bonds that would go on into the solid. It's free in the gas, so it lacks the solid's stiffness, crowding and neighbouring sites, and a cap that bends round and binds can set a value or a trend. Each molecule is taken as a monomer, though some dimerise, as many of Al's do. The entropies and rates are those of two free molecules, so they don't give a chance of sticking to a surface. The reaction was listed by rule, so the same pair may react faster in another way, and its molecules may never have been made. A complex may be held by a cap, and needn't be the lowest. Formulas show which atoms were joined at the start, and no multiple bonds.", "method": {"program": "PySCF 2.15.1, in Gaussian basis sets with density fitting. Elements beyond Kr have scalar-relativistic core potentials, and lighter ones no relativity.", "search": "The learned potential OrbMol-v2 searched each molecule's shapes, conformers and spins. It sought the path from random guesses with the bonds half made, and by drawing the free molecules together, and followed each saddle down on both sides. Isomers of one complex are taken to interconvert freely.", "structures": "The lowest few forms of each molecule and the lowest path's saddles were relaxed in ωB97X-D3(BJ), in def2-TZVP with def2-SVP on C and H. So were that path's intermediates, and the reactants' complex and the deepest one where the potential binds them by over 34 kJ/mol, in one whole spin. That functional also gave the harmonic vibrations (by finite differences), the dipoles, the Mayer bond orders and the Hirshfeld charges, whose free atoms are spherical, spin-restricted Hartree–Fock ones.", "energies": "Single points on those structures in def2-TZVPD, with no counterpoise correction. ωB97M-V is the main method, and each molecule has the spin that is lowest in it. Open shells are unrestricted, and so is a singlet saddle, pair's complex or molecule with a partly filled d shell, where ωB97X-D3(BJ) finds that lower. Those states were tested for stability only in that functional, from which the others start. The d⁰ molecules of Cr, Ru and Os were tested too, unless a doubt says otherwise, but are taken as open shells only where all four functionals prefer that by 8 kJ/mol or more, since exact exchange favours it. Other singlet molecules are restricted and untested. r²SCAN has no exact exchange, and usually puts barriers too low. Spin–orbit coupling is left out, but for the levels of free O, OH and halogen atoms, which are from separate first-order PBE0 runs in our DFT code.", "CCSD(T)": "On restricted Hartree–Fock orbitals with a frozen core, in def2-TZVPP, plus MP2's change on going to def2-QZVPP. It isn't extrapolated to a complete basis. Transition metals' outer s and p shells, and the d shells of Ga to Br and In to I, are correlated in these valence bases with no counterpoise correction, which overbinds their saddles and complexes (by up to 26 kJ/mol, or 39%, in a few tests in MP2).", "thermal_terms": "Ideal gases at 1 bar, of rigid rotors with unscaled harmonic vibrations, each in one conformer. The entropy of modes under about 100 cm⁻¹ is damped by Grimme's formula. All the methods share these terms.", "rates": "Transition-state theory from the free reactants over each saddle, with Eckart's tunnelling. That is in series with their meeting, as hard spheres 5 Å across, and with the products' parting, by detailed balance with such a meeting (or for a single product, with its falling apart at kT/h). They're forward rates, in the limit of high pressure, with any complex in a steady state. An error of 10 kJ/mol changes one eightfold at 300 °C. The shared entropies' error can be tenfold too, and isn't in the spread."}, "known_errors": ["Against measurements on small molecules, ωB97M-V missed three of our five marks. Its reaction enthalpies are off by 7 kJ/mol on average (8%) in 27 cases with no transition metal, which passed, and by 20 (24%) in 14 with one, which missed. Its 16 rates of abstraction are off threefold on average, which passed. Its 12 other rates are off twentyfold, and their changes between like cases by 106%, which missed. The worst are its only two of transition metals: Ti(NMe2)4 with NH3 is ten million times too slow, for no known reason, and Fe(CO)4 with H2, which changes spin, 20,000 times too fast. Its 20 activation energies are off by 7 kJ/mol (42%), which missed. In that order CCSD(T), which lacks that Ti case, is off by 6%, 16%, elevenfold, eightfold and 21%. Four more cases have no calculated rate. Nearly all the rates are of silanes and germanes, and none is of Mo, W, Ru, Rh or Ir, nor of an exchange between centres, a silylation, an addition to an oxo or a transfer of O.", "In 47 random cases with a rate, most of them small, a separate search from other random starts gave one over ten times higher in 1 (2%), by 300,000 times, and over ten times lower in 2.", "DFT refines only the potential's lowest saddle for a stage, unless that fails. ", "No site's model was checked against a measurement on a surface. So a small difference between two sites may be chance."], "molecules": {"HfCpCl3": {"spin": "singlet", "reacting_bonds": ["Hf–Cl 2.35 Å, order 1.10"], "charges_e": ["Hf +0.56"], "dipole_D": 4.32, "symmetry_number": 1}, "SiH3OH": {"spin": "singlet", "reacting_bonds": ["H–O 0.96 Å, order 0.94"], "dipole_D": 1.35, "symmetry_number": 1}, "Hf(OSiH3)CpCl2": {"spin": "singlet", "reacting_bonds": ["Hf–O 1.93 Å, order 1.04"], "charges_e": ["Hf +0.64"], "dipole_D": 3.93, "symmetry_number": 1}, "HCl": {"spin": "singlet", "reacting_bonds": ["H–Cl 1.28 Å, order 0.99"], "dipole_D": 1.26, "symmetry_number": 1}}, "reaction_enthalpy_at_298_K_kJ_mol": {"ωB97M-V": -2.5, "PW6B95-D3(BJ)": -0.2, "PBE0-D3(BJ)": 3.0, "r²SCAN-D4": -0.7, "CCSD(T)": -5.4, "range": "8.4 kJ/mol, of values near zero", "signs": "differ"}, "of_which_zero_point_kJ_mol": -9.2, "reaction_entropy_at_298_K_J_mol_K": -26.2, "ωB97M-V_reaction_free_energy_at_1_bar_kJ_mol": {"100 °C": 8.0, "200 °C": 11.6, "300 °C": 15.3, "400 °C": 19.0}, "paths": [{"whole_spin": "singlet", "tries": 176, "path": "The lowest found. A lower one may exist.", "stages": [{"saddle_between": "the reactants' complex and the products' complex, by descents on the potential, whose saddle is like this one", "imaginary_mode_cm-1": "236i", "enthalpy_over_the_free_reactants_at_298_K_kJ_mol": {"ωB97M-V": 5.6, "PW6B95-D3(BJ)": 7.3, "PBE0-D3(BJ)": 5.4, "r²SCAN-D4": 0.9, "range": "6.4 kJ/mol, of values near zero", "signs": "too near zero to tell"}, "of_which_zero_point_kJ_mol": -5.8, "entropy_at_298_K_J_mol_K": -185.2, "parting": ["Hf–Cl 2.87 Å, order 0.39", "H–O 1.44 Å, order 0.18"], "forming": ["Hf–O 2.04 Å, order 0.73", "H–Cl 1.39 Å, order 0.74"], "charge_on_the_first_reactants_atoms_e": 0.1, "structure_Å": "Hf 0.00 0.00 0.00; C -0.07 -2.42 -0.54; H 0.36 -3.10 0.19; C -1.42 -1.96 -0.55; H -2.20 -2.24 0.16; C -1.56 -1.06 -1.64; H -2.47 -0.51 -1.90; C -0.31 -0.94 -2.28; H -0.08 -0.29 -3.12; C 0.61 -1.78 -1.60; H 1.67 -1.89 -1.84; Cl -0.56 -1.12 2.59; Cl -1.78 1.44 0.60; Cl 1.28 1.61 -1.20; O 1.62 -0.33 1.20; H 0.75 -0.84 2.22; Si 3.26 -0.11 1.07; H 3.72 -0.65 -0.24; H 3.60 1.32 1.18; H 3.90 -0.87 2.16"}], "lowest_complexes_found": [{"what": "the reactants' complex", "enthalpy_over_the_free_reactants_at_298_K_kJ_mol": {"ωB97M-V": -48.1, "PW6B95-D3(BJ)": -46.4, "PBE0-D3(BJ)": -42.1, "r²SCAN-D4": -41.0, "range": "7.1 kJ/mol, 16% of their mean size", "signs": "agree"}, "entropy_at_298_K_J_mol_K": -181.2, "parting": ["Hf–Cl 2.44 Å, order 0.90", "H–O 0.97 Å, order 0.89"], "forming": ["Hf–O 2.30 Å, order 0.36", "H–Cl 2.35 Å, order 0.06"], "charge_on_the_first_reactants_atoms_e": -0.12}]}], "rates": {"°C": [100, 200, 300, 400], "log10_rate_constant_cm3_per_molecule_and_s": {"ωB97M-V": [-16.9, -16.6, -16.4, -16.3], "PW6B95-D3(BJ)": [-17.2, -16.8, -16.6, -16.4], "PBE0-D3(BJ)": [-16.9, -16.6, -16.4, -16.2], "r²SCAN-D4": [-16.3, -16.1, -16.0, -15.9], "range": [0.9, 0.7, 0.6, 0.5]}, "ωB97M-V_log10_chance_per_collision": [-7.5, -7.2, -7.0, -6.9], "ωB97M-V_limited_at_300_°C_by": "a saddle", "ωB97M-V_tunnelling_factor_at_the_highest_saddle": [1.0, 1.0, 1.0, 1.0]}, "run_times": ["search over shapes, conformers and spins, with the learned potential OrbMol-v2, 4 runs (2 to 18 atoms): 10 to 55 s each on 4 vCPUs (AMD EPYC, Intel Xeon).", "ωB97X-D3(BJ) relaxations and vibrations, and single points in four functionals, in PySCF, 2 runs (14 to 18 atoms): 1,043 to 2,291 s each on 8 vCPUs (AMD EPYC).", "ωB97X-D3(BJ) relaxations and vibrations, and single points in four functionals, in PySCF, 2 runs (2 to 6 atoms): 8 to 55 s each on 4 vCPUs (AMD EPYC).", "search for a reaction's path, with the learned potential OrbMol-v2, 2 runs (20 atoms): 610 to 670 s each on 16 vCPUs (AMD EPYC).", "ωB97X-D3(BJ) saddle search and vibrations, and single points in four functionals, in PySCF (20 atoms): 1,955 s on 16 vCPUs (AMD EPYC).", "ωB97X-D3(BJ) relaxation of a complex, its vibrations, and single points in four functionals, in PySCF (20 atoms): 1,685 s on 16 vCPUs (AMD EPYC).", "CCSD(T) in a triple-zeta basis, and MP2 in that and a quadruple-zeta one, in PySCF, 2 runs (14 to 18 atoms): 5,719 to 5,871 s each on 32 vCPUs (AMD EPYC, Intel Xeon).", "CCSD(T) in a triple-zeta basis, and MP2 in that and a quadruple-zeta one, in PySCF, 2 runs (2 to 6 atoms): 4 to 28 s each on 4 vCPUs (AMD EPYC)."]}